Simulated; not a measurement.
{"material": "P6₃/m Si₃N₄(10-10) on P-42₁m BaSe₃(101)", "family": "junctions of semiconductors and insulators", "design": {"substrate": "BaSe3", "film": "Si3N4", "fit": 1}, "method": "One abrupt interface between two stoichiometric slabs in vacuum, at 0 K, with the film strained to the substrate. Indices are on the axes of each space group's standard setting. Each crystal was relaxed beforehand in r²SCAN+rVV10 in VASP. The learned potential PET-MAD ranked its faces and endings, and with D3 chose the arrangement, and but for magnetic metals and some other magnets set the film's thinning and inner displacements and each slab's far face, which DFT holds as they are. r²SCAN+rVV10 in our DFT code (PAW, 480 eV, dipole correction) relaxed up to 6 Å on each side of the interface, and the same atoms of each slab alone, for up to three pairs of endings. The values are those of the pair with the highest work of separation less the cost of its two cuts, which is the potential's less what the bare slabs gain in DFT. Band edges are those of the unstrained bulk crystals in HSE06, plus any spin–orbit shift from r²SCAN in VASP, lined up by the atoms' potentials in each slab's middle, and followed to the interface along any field there.", "check_against_measurements": {"summary": "The valence offsets were compared with published measurements on 103 pairs, whatever face was measured, and the conduction offsets on 40, many of them derived from measured gaps. They were 0.91 and 0.93 eV off (root mean square). Half of the valence offsets were within 0.38 eV, but 19 missed by over 1 eV, and the worst by 3.9 eV. Sorted afterwards, those with a face that is said to be made neutral by a partly filled plane, or with a warning of a field, did no better than predicting no change, and those with a gap of over 6 eV were about 1.2 eV off. The work and the dipole are unchecked. About a fifth of the library was added after this comparison: most of its magnets, ordered alloys and semimetals, every crystal of over 24 atoms, and those with Pr, Nd or a noble gas.", "properties": {"valence offset": {"bar": "missed, with a mean error in a change of 0.92 eV, against a bar of 0.35 and 1.76 for predicting no change", "least_change_taken_as_resolved": "0.95 eV"}, "conduction offset": {"bar": "missed, with a mean error in a change of 0.70 eV, against a bar of 0.35 and 1.42 for predicting no change", "least_change_taken_as_resolved": "0.95 eV"}}}, "warnings": ["Nothing tests how far the two crystals would react in time, or whether this interface could be grown. Other faces, endings or oxygen contents can give very different values."], "caution": "Some of these results are doubtful; see the notes after them.", "substrate": {"formula": "BaSe3", "space_group": "P-42_1m", "lattice_lengths_A": [7.308, 7.308, 4.229], "face": "(101)", "cells_in_the_ending": 1, "outer_planes_before_relaxing": "Se, Ba at 0.6 Å, Se₂ at 1.3 Å, Se₂ at 1.8 Å", "on_the_relaxed_bare_face": "each element's outermost atom lies at a depth of 0.0 Å for Se and 0.9 Å for Ba", "hse06_gap_eV": 1.86, "r2scan_rvv10_gap_without_spin_orbit_coupling_eV": 1.33, "spin_orbit_coupling_included": true, "bare_ionisation_energy_eV": 5.14, "bare_electron_affinity_eV": 3.29}, "film": {"formula": "Si3N4", "space_group": "P6_3/m", "lattice_lengths_A": [7.597, 7.597, 2.903], "face": "(10-10)", "cells_in_the_ending": 1, "outer_planes_before_relaxing": "Si, N₃ at 0.6 Å, Si at 1.1 Å, Si at 1.5 Å", "on_the_relaxed_bare_face": "each element's outermost atom lies at a depth of 0.0 Å for N and 0.6 Å for Si", "note": "The lattice lengths are the unstrained crystal's, and the bare levels the strained film's.", "hse06_gap_eV": 5.79, "r2scan_rvv10_gap_without_spin_orbit_coupling_eV": 4.97, "spin_orbit_coupling_included": false, "bare_ionisation_energy_eV": 8.41, "bare_electron_affinity_eV": 2.62}, "fit": "3 cells of Si₃N₄(10-10) on 1 of BaSe₃(101), with [1-210] along [010], in 61.7 Å² and 182 atoms; the film is strained by −3.0% and −3.8% in the plane and +2.5% along its normal", "values": {"valence_offset_eV": -1.11, "conduction_offset_eV": 2.83, "work_of_separation_J_per_m2": 1.62, "shortest_distance_across_A": 1.84, "interface_dipole_eV": 2.16, "alignment": "straddling (type I), with the lower conduction edge in BaSe₃ and the higher valence edge in BaSe₃"}, "standard_errors": {}, "definitions": {"valence_offset_eV": "The film's valence edge less the substrate's.", "conduction_offset_eV": "The film's conduction edge less the substrate's.", "work_of_separation_J_per_m2": "The energy to part the interface into two relaxed slabs, with the film still strained.", "shortest_distance_across_A": "The shortest distance between an atom of the substrate and one of the film.", "interface_dipole_eV": "How far joining raises the film's levels against the substrate's, from where a common vacuum level puts them."}, "search": ["the learned potential PET-MAD, with D3's dispersion, relaxed 32 placings, and has a work of separation of 1.55 J/m² for this one", "BaSe₃ ends, before relaxing and in one cell of its face, in Se, Ba at 0.6 Å, Se₂ at 1.3 Å, Se₂ at 1.8 Å", "Si₃N₄ ends, before relaxing and in one cell of its face, in Si, N₃ at 0.6 Å, Si at 1.1 Å, Si at 1.5 Å"], "other_endings": [], "bonding": "shortest distance across 1.84 Å (N–Se, the film's atom first); contacts within 1.17 times their covalent radii and 0.7 Å of both atoms' shortest: N–Se 3.2 per nm² at 1.84–1.90 Å, Si–Se 4.9 per nm² at 2.19–2.47 Å, N–Ba 1.6 per nm² at 2.55 Å", "structure": {"cell_A": [[7.308, 0.0, 0.0], [0.0, 8.443, 0.0], [0.0, 0.0, 60.48]], "symbols": "Se Ba Se Se Se Se Ba Se Se Ba Se Se Se Se Ba Se Se Ba Se Se Se Se Ba Se Se Ba Se Se Se Se Ba Se Se Ba Se Se Se Se Ba Se Se Ba Se Se Se Se Ba Se Se Ba Se Se Se Se Ba Se Si N N N Si Si N N Si Si N N N Si Si N N N Si Si N N Si Si N N N Si Si N N N Si Si N N Si Si N N N Si Si N N N Si Si N N Si Si N N N Si Si N N N Si Si N N Si Si N N N Si Si N N N Si Si N N Si Si N N N Si Si N N N Si Si N N Si Si N N N Si Si N N N Si Si N N Si Si N N N Si Si N N N Si Si N N Si Si N N N Si", "substrate_atoms": 56, "positions_from_the_learned_potential_A": [[5.03, 3.91, 7.22], [3.7, 1.1, 8.17], [0.08, 0.68, 8.58], [2.34, 6.42, 8.61], [5.89, 7.32, 8.95], [3.75, 4.55, 9.11], [7.25, 4.4, 9.69], [1.4, 1.34, 10.45], [5.09, 1.93, 11.0], [3.64, 7.37, 11.6], [7.3, 7.07, 12.24], [2.25, 4.38, 12.35], [5.91, 5.19, 12.68], [3.65, 2.51, 12.8], [0.0, 2.15, 13.43], [1.4, 7.61, 14.08], [5.05, 8.29, 14.61], [3.65, 5.31, 15.26], [0.0, 4.95, 15.89], [2.26, 2.27, 16.01], [5.91, 3.07, 16.34], [3.65, 0.39, 16.46], [0.0, 0.03, 17.09], [1.4, 5.49, 17.74], [5.05, 6.17, 18.27], [3.65, 3.19, 18.92], [0.0, 2.83, 19.55], [2.26, 0.15, 19.67], [5.91, 0.95, 20.0], [3.65, 6.72, 20.12], [0.0, 6.35, 20.75], [1.4, 3.37, 21.4], [5.05, 4.06, 21.93], [3.65, 1.07, 22.58], [0.0, 0.71, 23.21], [2.26, 6.48, 23.33], [5.91, 7.28, 23.66], [3.65, 4.6, 23.78], [0.0, 4.24, 24.41], [1.4, 1.25, 25.06], [5.05, 1.94, 25.59], [3.65, 7.4, 26.24], [0.0, 7.04, 26.87], [2.22, 4.38, 27.0], [5.83, 5.23, 27.36], [3.63, 2.49, 27.44], [7.27, 2.16, 28.1], [1.31, 7.68, 28.75], [5.78, 7.85, 30.9], [3.59, 5.26, 29.95], [0.73, 4.04, 30.7], [2.31, 2.31, 30.31], [4.97, 3.77, 32.48], [4.04, 7.89, 32.54], [0.29, 1.59, 32.73], [0.5, 6.39, 33.85], [5.12, 7.87, 52.63], [1.2, 0.85, 53.1], [5.75, 0.83, 53.26], [3.51, 7.87, 52.3], [2.53, 0.83, 52.17], [7.18, 0.83, 52.2], [6.54, 7.86, 51.22], [1.99, 0.83, 50.51], [1.92, 7.86, 49.58], [6.3, 7.86, 49.42], [5.44, 0.83, 48.98], [3.18, 7.87, 48.45], [0.51, 7.86, 48.63], [4.0, 0.83, 48.01], [0.8, 7.86, 46.93], [4.23, 0.83, 46.3], [1.59, 0.82, 46.39], [6.6, 7.86, 46.14], [5.79, 0.82, 45.63], [2.87, 0.83, 45.26], [2.81, 7.86, 44.28], [5.64, 0.83, 43.91], [5.58, 7.86, 42.93], [2.66, 7.87, 42.55], [1.86, 0.83, 42.05], [6.86, 7.87, 41.79], [4.23, 7.86, 41.88], [0.34, 0.83, 41.26], [4.46, 7.86, 40.18], [0.6, 0.82, 39.56], [5.27, 0.82, 39.7], [2.97, 7.86, 39.32], [2.15, 0.83, 38.83], [6.53, 0.82, 38.56], [6.44, 7.87, 37.57], [1.94, 0.85, 37.1], [1.79, 7.87, 36.18], [6.19, 7.87, 35.87], [5.4, 0.85, 35.36], [3.07, 7.86, 35.06], [0.42, 7.82, 35.11], [3.91, 0.8, 34.58], [5.12, 2.24, 52.63], [1.2, 3.67, 53.1], [5.75, 3.64, 53.26], [3.51, 2.24, 52.3], [2.53, 3.65, 52.17], [7.18, 3.64, 52.2], [6.54, 2.24, 51.22], [1.99, 3.64, 50.51], [1.92, 2.24, 49.58], [6.3, 2.24, 49.42], [5.44, 3.64, 48.98], [3.18, 2.24, 48.45], [0.51, 2.24, 48.63], [4.0, 3.64, 48.01], [0.8, 2.23, 46.93], [4.23, 3.64, 46.3], [1.59, 3.64, 46.39], [6.6, 2.23, 46.14], [5.79, 3.64, 45.63], [2.87, 3.64, 45.26], [2.81, 2.23, 44.28], [5.64, 3.64, 43.91], [5.58, 2.23, 42.93], [2.66, 2.24, 42.55], [1.86, 3.64, 42.05], [6.86, 2.24, 41.79], [4.23, 2.23, 41.88], [0.34, 3.64, 41.26], [4.46, 2.23, 40.18], [0.6, 3.64, 39.55], [5.27, 3.64, 39.7], [2.97, 2.23, 39.32], [2.16, 3.64, 38.82], [6.52, 3.63, 38.56], [6.4, 2.22, 37.62], [2.01, 3.64, 37.07], [1.79, 2.25, 36.06], [6.25, 2.26, 35.91], [5.28, 3.63, 35.58], [3.05, 2.23, 34.78], [0.41, 2.27, 35.18], [4.0, 3.65, 34.45], [5.12, 5.05, 52.63], [1.2, 6.48, 53.1], [5.75, 6.46, 53.26], [3.51, 5.05, 52.3], [2.53, 6.46, 52.17], [7.18, 6.46, 52.2], [6.54, 5.05, 51.22], [1.99, 6.46, 50.51], [1.92, 5.05, 49.58], [6.3, 5.05, 49.42], [5.44, 6.46, 48.98], [3.18, 5.05, 48.45], [0.51, 5.05, 48.63], [4.0, 6.46, 48.01], [0.8, 5.04, 46.93], [4.23, 6.46, 46.3], [1.59, 6.45, 46.39], [6.6, 5.05, 46.14], [5.79, 6.45, 45.63], [2.87, 6.45, 45.26], [2.81, 5.05, 44.28], [5.64, 6.46, 43.91], [5.58, 5.05, 42.93], [2.66, 5.05, 42.55], [1.86, 6.46, 42.05], [6.86, 5.05, 41.79], [4.23, 5.05, 41.88], [0.34, 6.46, 41.26], [4.46, 5.04, 40.18], [0.6, 6.46, 39.56], [5.26, 6.45, 39.68], [2.97, 5.04, 39.33], [2.15, 6.45, 38.84], [6.53, 6.45, 38.54], [6.46, 5.04, 37.6], [1.96, 6.44, 37.11], [1.87, 5.04, 36.1], [6.17, 5.02, 35.91], [5.35, 6.45, 35.45], [3.08, 5.05, 34.84], [0.42, 5.1, 35.16], [3.92, 6.49, 34.54]], "relaxed_positions_A": [[5.03, 3.91, 7.22], [3.7, 1.1, 8.17], [0.08, 0.68, 8.58], [2.34, 6.42, 8.61], [5.89, 7.32, 8.95], [3.75, 4.55, 9.11], [7.25, 4.4, 9.69], [1.4, 1.34, 10.45], [5.09, 1.93, 11.0], [3.64, 7.37, 11.6], [7.3, 7.07, 12.24], [2.25, 4.38, 12.35], [5.91, 5.19, 12.68], [3.65, 2.51, 12.8], [0.0, 2.15, 13.43], [1.4, 7.61, 14.08], [5.05, 8.29, 14.61], [3.65, 5.31, 15.26], [0.0, 4.95, 15.89], [2.26, 2.27, 16.01], [5.91, 3.07, 16.34], [3.65, 0.39, 16.46], [0.0, 0.03, 17.09], [1.4, 5.49, 17.74], [5.05, 6.17, 18.27], [3.65, 3.19, 18.92], [0.0, 2.83, 19.55], [2.26, 0.15, 19.67], [5.91, 0.95, 20.0], [3.65, 6.72, 20.12], [0.0, 6.35, 20.75], [1.4, 3.37, 21.4], [5.05, 4.06, 21.93], [3.65, 1.07, 22.58], [0.0, 0.71, 23.21], [2.26, 6.48, 23.33], [5.91, 7.28, 23.66], [3.65, 4.6, 23.78], [0.0, 4.24, 24.41], [1.4, 1.25, 25.06], [5.05, 1.94, 25.59], [3.65, 7.4, 26.24], [0.0, 7.04, 26.87], [2.24, 4.39, 27.0], [5.85, 5.21, 27.34], [3.64, 2.5, 27.43], [7.32, 2.16, 28.11], [1.26, 7.67, 28.8], [5.84, 7.8, 30.92], [3.59, 5.24, 29.93], [0.74, 4.03, 30.73], [2.31, 2.28, 30.36], [4.98, 3.76, 32.48], [4.03, 7.88, 32.49], [0.29, 1.59, 32.74], [0.5, 6.39, 33.83], [5.11, 7.87, 52.64], [1.19, 0.86, 53.1], [5.74, 0.83, 53.26], [3.51, 7.87, 52.3], [2.52, 0.83, 52.17], [7.17, 0.83, 52.21], [6.53, 7.87, 51.22], [1.98, 0.83, 50.51], [1.91, 7.87, 49.58], [6.29, 7.87, 49.42], [5.44, 0.83, 48.98], [3.18, 7.87, 48.46], [0.5, 7.87, 48.63], [3.99, 0.83, 48.01], [0.8, 7.86, 46.93], [4.22, 0.83, 46.3], [1.59, 0.82, 46.39], [6.59, 7.86, 46.14], [5.79, 0.83, 45.63], [2.87, 0.83, 45.26], [2.81, 7.86, 44.28], [5.63, 0.83, 43.91], [5.58, 7.87, 42.93], [2.66, 7.87, 42.56], [1.86, 0.83, 42.05], [6.86, 7.87, 41.8], [4.23, 7.86, 41.89], [0.34, 0.83, 41.26], [4.45, 7.86, 40.18], [0.59, 0.82, 39.56], [5.26, 0.82, 39.7], [2.96, 7.86, 39.33], [2.15, 0.83, 38.84], [6.52, 0.83, 38.56], [6.44, 7.87, 37.56], [1.94, 0.85, 37.11], [1.79, 7.87, 36.17], [6.19, 7.87, 35.85], [5.4, 0.85, 35.34], [3.07, 7.87, 35.06], [0.43, 7.82, 35.09], [3.91, 0.79, 34.56], [5.11, 2.24, 52.64], [1.19, 3.67, 53.1], [5.74, 3.65, 53.26], [3.51, 2.24, 52.3], [2.52, 3.65, 52.17], [7.17, 3.65, 52.21], [6.53, 2.24, 51.22], [1.98, 3.64, 50.51], [1.91, 2.24, 49.58], [6.29, 2.24, 49.42], [5.44, 3.65, 48.98], [3.18, 2.24, 48.46], [0.5, 2.24, 48.63], [3.99, 3.65, 48.01], [0.8, 2.23, 46.93], [4.22, 3.65, 46.3], [1.59, 3.64, 46.39], [6.59, 2.23, 46.14], [5.79, 3.64, 45.63], [2.87, 3.64, 45.26], [2.81, 2.23, 44.28], [5.63, 3.64, 43.91], [5.58, 2.24, 42.93], [2.66, 2.24, 42.56], [1.86, 3.65, 42.05], [6.86, 2.24, 41.8], [4.23, 2.24, 41.89], [0.34, 3.65, 41.26], [4.45, 2.23, 40.18], [0.6, 3.64, 39.55], [5.26, 3.64, 39.7], [2.97, 2.24, 39.33], [2.16, 3.64, 38.81], [6.52, 3.63, 38.56], [6.39, 2.22, 37.62], [2.02, 3.64, 37.07], [1.8, 2.24, 36.06], [6.23, 2.26, 35.9], [5.27, 3.63, 35.59], [3.05, 2.22, 34.76], [0.41, 2.28, 35.19], [4.0, 3.64, 34.43], [5.11, 5.05, 52.64], [1.19, 6.48, 53.1], [5.74, 6.46, 53.26], [3.51, 5.06, 52.3], [2.52, 6.46, 52.17], [7.17, 6.46, 52.21], [6.53, 5.05, 51.22], [1.98, 6.46, 50.51], [1.91, 5.05, 49.58], [6.29, 5.05, 49.42], [5.44, 6.46, 48.98], [3.18, 5.05, 48.46], [0.5, 5.05, 48.63], [3.99, 6.46, 48.01], [0.8, 5.05, 46.93], [4.22, 6.46, 46.3], [1.59, 6.45, 46.39], [6.59, 5.05, 46.14], [5.79, 6.45, 45.63], [2.87, 6.46, 45.26], [2.81, 5.05, 44.28], [5.63, 6.46, 43.91], [5.58, 5.05, 42.93], [2.66, 5.05, 42.56], [1.86, 6.46, 42.05], [6.86, 5.05, 41.8], [4.23, 5.05, 41.89], [0.34, 6.46, 41.26], [4.45, 5.05, 40.18], [0.59, 6.46, 39.55], [5.26, 6.45, 39.67], [2.97, 5.05, 39.33], [2.15, 6.45, 38.84], [6.53, 6.46, 38.54], [6.46, 5.05, 37.59], [1.95, 6.44, 37.11], [1.87, 5.04, 36.09], [6.17, 5.02, 35.9], [5.34, 6.45, 35.44], [3.08, 5.05, 34.83], [0.42, 5.11, 35.15], [3.91, 6.49, 34.53]], "largest_force_eV_per_A": 0.053}, "notes_on_the_results": {"warnings": ["The slab of Si₃N₄ carries a field, by which its levels are put 0.12 eV higher at the interface than in its middle. The values are less sure for that.", "The joined cell has rearranged, moving an atom of Se in BaSe₃ by 1.9 Å, and another search could end elsewhere.", "The crystals have begun to react or mix, and the values include that. These atoms have lost at least half of their shortest bonds to their own crystal, and are bonded to the other: 2 Se of BaSe₃ (from Se to Si) and 1 Se of BaSe₃ (from Se to N)."]}, "run_times": ["structure search with the learned potential PET-MAD and D3 (182 atoms): 777 s on 16 vCPUs (AMD EPYC).", "r²SCAN+rVV10 potentials and edges of a bulk crystal in our DFT code, 2 runs (8 to 14 atoms): 6 to 7 s each on 16 vCPUs (AMD EPYC).", "HSE06 band edges of a bulk crystal in our DFT code, 2 runs (8 to 14 atoms): 12 to 23 s each on 16 vCPUs (AMD EPYC).", "r²SCAN+rVV10 relaxation of a slab in our DFT code, 3 runs (56 to 182 atoms): 53 to 386 s each on 16 vCPUs (Intel Xeon).", "r²SCAN+rVV10 single point of a slab in our DFT code, 3 runs (56 to 182 atoms): 90 to 543 s each on 16 vCPUs (Intel Xeon)."]}